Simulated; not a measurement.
{"series": "B in elemental metals, at vacancies", "what_changes": "the host", "about": "These values are gathered from the members' own records, and the series may have further members that aren't given here. A pair of members is compared in the methods that have both. The methods disagree on it if two put it in opposite orders, each by more than any stated margin, and it's otherwise too close to tell if one is within that margin. Signs are counted likewise. A percentage is null where the mean size is within the margin. Agreement between methods doesn't show that they're right.", "quantities": [{"quantity": "the static solution energy from the guest's element, with the removed atom going to its own pure element, in eV", "methods_and_checks": [{"for": ["Al", "Ti", "V", "Cu", "Zr", "Nb", "Mo", "Ru", "Rh", "Hf", "Ta", "β-Ta", "W", "β-W", "Os", "Ir", "Pt", "Au"], "about": "The guest's element is taken as α-rhombohedral B. Calculated in VASP, in an ideal crystal, at r²SCAN's structures, which began from learned potentials' searches. The other methods are single points. A check against measurements of B, C, N or O in metals missed our marks for the heats of solution."}, {"for": ["Fe", "Co", "fcc Co", "Ni"], "about": "The guest's element is taken as α-rhombohedral B. Calculated in VASP, in an ideal crystal, at RPBE's structures, which began from learned potentials' searches. The other methods are single points. A check against measurements of B, C, N or O in metals missed our marks for the heats of solution."}], "members": [{"member": "Al", "note": "Its own record lists a doubt.", "r²SCAN": 2.12, "r²SCAN+rVV10": 2.17, "PBEsol": 2.15, "RPBE": 1.96}, {"member": "Ti", "r²SCAN": 0.85, "r²SCAN+rVV10": 0.82, "PBEsol": 0.67, "RPBE": 0.92}, {"member": "V", "note": "Its own record lists a doubt.", "r²SCAN": 0.32, "r²SCAN+rVV10": 0.3, "PBEsol": 0.26, "RPBE": 0.46}, {"member": "Fe", "RPBE": 0.65, "r²SCAN": 0.73, "PBEsol": 0.62}, {"member": "Co", "RPBE": 0.99, "r²SCAN": 0.94, "PBEsol": 0.73}, {"member": "fcc Co", "RPBE": 1.05, "r²SCAN": 1.47, "PBEsol": 0.66}, {"member": "Ni", "RPBE": 0.78, "r²SCAN": 0.98, "PBEsol": 0.57}, {"member": "Cu", "r²SCAN": 1.8, "r²SCAN+rVV10": 1.75, "PBEsol": 1.76, "RPBE": 1.99}, {"member": "Zr", "note": "The guest is hardly bound, or repelled, at the places tried near that vacancy, and one further off may bind it more.", "r²SCAN": 1.69, "r²SCAN+rVV10": 1.82, "PBEsol": 1.77, "RPBE": 1.49}, {"member": "Nb", "r²SCAN": 1.41, "r²SCAN+rVV10": 1.4, "PBEsol": 1.4, "RPBE": 1.46}, {"member": "Mo", "r²SCAN": 2.12, "r²SCAN+rVV10": 2.14, "PBEsol": 1.89, "RPBE": 1.95}, {"member": "Ru", "r²SCAN": 2.0, "r²SCAN+rVV10": 2.05, "PBEsol": 1.99, "RPBE": 1.88}, {"member": "Rh", "r²SCAN": 1.0, "r²SCAN+rVV10": 1.13, "PBEsol": 1.23, "RPBE": 0.96}, {"member": "Hf", "note": "The guest is hardly bound, or repelled, at the places tried near that vacancy, and one further off may bind it more.", "r²SCAN": 1.93, "r²SCAN+rVV10": 2.08, "PBEsol": 2.01, "RPBE": 1.7}, {"member": "Ta", "r²SCAN": 1.83, "r²SCAN+rVV10": 1.85, "PBEsol": 1.92, "RPBE": 1.83}, {"member": "β-Ta", "note": "Ta has 5 kinds of site, and its lowest vacancy found is on the Wyckoff site 8i with or without the guest.", "r²SCAN": 0.98, "r²SCAN+rVV10": 0.97, "PBEsol": 0.86, "RPBE": 1.02}, {"member": "W", "r²SCAN": 2.9, "r²SCAN+rVV10": 2.95, "PBEsol": 2.67, "RPBE": 2.65}, {"member": "β-W", "note": "W has 2 kinds of site, and its lowest vacancy found is on the Wyckoff site 6c with or without the guest.", "r²SCAN": 2.5, "r²SCAN+rVV10": 2.55, "PBEsol": 2.35, "RPBE": 2.29}, {"member": "Os", "r²SCAN": 2.96, "r²SCAN+rVV10": 3.05, "PBEsol": 2.98, "RPBE": 2.77}, {"member": "Ir", "r²SCAN": 1.47, "r²SCAN+rVV10": 1.6, "PBEsol": 1.65, "RPBE": 1.32}, {"member": "Pt", "note": "Its own record lists a doubt.", "r²SCAN": 0.04, "r²SCAN+rVV10": 0.22, "PBEsol": 0.39, "RPBE": -0.02}, {"member": "Au", "r²SCAN": 2.15, "r²SCAN+rVV10": 2.3, "PBEsol": 2.12, "RPBE": 1.92}], "agreement": {"margin": 0.03, "all methods": {"on_each_member's_sign": {"agree": 21, "disagree": 0, "too_close_to_tell": 1}, "on_each_pair's_order": {"agree": 198, "disagree": 20, "too_close_to_tell": 13}}, "PBEsol against r²SCAN": {"on_each_member's_sign": {"agree": 22, "disagree": 0}, "on_each_pair's_order": {"agree": 209, "disagree": 10, "too_close_to_tell": 12}, "mean_difference": -0.07, "mean_absolute_difference_as_percent_of_the_mean_size": 10.7, "mean_absolute_difference_in_changes_between_members_as_percent_of_their_mean_size": 28.1}, "RPBE against r²SCAN": {"on_each_member's_sign": {"agree": 21, "disagree": 0, "too_close_to_tell": 1}, "on_each_pair's_order": {"agree": 209, "disagree": 9, "too_close_to_tell": 13}, "mean_difference": -0.0986, "mean_absolute_difference_as_percent_of_the_mean_size": 9.5, "mean_absolute_difference_in_changes_between_members_as_percent_of_their_mean_size": 19.0}, "r²SCAN+rVV10 against r²SCAN": {"on_each_member's_sign": {"agree": 18, "disagree": 0}, "on_each_pair's_order": {"agree": 145, "disagree": 1, "too_close_to_tell": 7}, "mean_difference": 0.06, "mean_absolute_difference_as_percent_of_the_mean_size": 4.4, "mean_absolute_difference_in_changes_between_members_as_percent_of_their_mean_size": 9.0}}}, {"quantity": "the static binding energy of an interstitial guest to the vacancy, positive where they attract, in eV", "methods_and_checks": [{"for": ["Al", "Ti", "V", "Cu", "Zr", "Nb", "Mo", "Ru", "Rh", "Hf", "Ta", "β-Ta", "W", "β-W", "Os", "Ir", "Pt", "Au"], "about": "Calculated in VASP, in an ideal crystal, at r²SCAN's structures, which began from learned potentials' searches. The other methods are single points. A check against measurements of B, C, N or O in metals missed our marks for the heats of solution."}, {"for": ["Fe", "Co", "fcc Co", "Ni"], "about": "Calculated in VASP, in an ideal crystal, at RPBE's structures, which began from learned potentials' searches. The other methods are single points. A check against measurements of B, C, N or O in metals missed our marks for the heats of solution."}], "members": [{"member": "Al", "note": "Its own record lists a doubt.", "r²SCAN": 0.19, "r²SCAN+rVV10": 0.2, "PBEsol": 0.09, "RPBE": 0.09}, {"member": "Ti", "r²SCAN": 1.07, "r²SCAN+rVV10": 1.21, "PBEsol": 1.34, "RPBE": 0.8}, {"member": "V", "note": "Its own record lists a doubt.", "r²SCAN": 2.31, "r²SCAN+rVV10": 2.45, "PBEsol": 2.51, "RPBE": 2.07}, {"member": "Fe", "RPBE": 2.08, "r²SCAN": 2.04, "PBEsol": 2.87}, {"member": "Co", "RPBE": 1.39, "r²SCAN": 1.78, "PBEsol": 2.05}, {"member": "fcc Co", "RPBE": 0.97, "r²SCAN": 1.59, "PBEsol": 1.54}, {"member": "Ni", "RPBE": 0.71, "r²SCAN": 1.1, "PBEsol": 1.19}, {"member": "Cu", "r²SCAN": 1.05, "r²SCAN+rVV10": 1.26, "PBEsol": 1.2, "RPBE": 0.58}, {"member": "Zr", "note": "The guest is hardly bound, or repelled, at the places tried near that vacancy, and one further off may bind it more.", "r²SCAN": -0.03, "r²SCAN+rVV10": -0.04, "PBEsol": -0.05, "RPBE": -0.03}, {"member": "Nb", "r²SCAN": 1.37, "r²SCAN+rVV10": 1.53, "PBEsol": 1.66, "RPBE": 1.21}, {"member": "Mo", "r²SCAN": 2.67, "r²SCAN+rVV10": 2.84, "PBEsol": 2.74, "RPBE": 2.35}, {"member": "Ru", "r²SCAN": 1.77, "r²SCAN+rVV10": 1.94, "PBEsol": 2.07, "RPBE": 1.58}, {"member": "Rh", "r²SCAN": 0.6, "r²SCAN+rVV10": 0.72, "PBEsol": 0.78, "RPBE": 0.42}, {"member": "Hf", "note": "The guest is hardly bound, or repelled, at the places tried near that vacancy, and one further off may bind it more.", "r²SCAN": -0.03, "r²SCAN+rVV10": -0.04, "PBEsol": -0.05, "RPBE": -0.03}, {"member": "Ta", "r²SCAN": 1.16, "r²SCAN+rVV10": 1.28, "PBEsol": 1.5, "RPBE": 1.03}, {"member": "β-Ta", "note": "Ta has 5 kinds of site, and its lowest vacancy found is on the Wyckoff site 8i with or without the guest.", "r²SCAN": 1.79, "r²SCAN+rVV10": 1.9, "PBEsol": 1.85, "RPBE": 1.59}, {"member": "W", "r²SCAN": 2.89, "r²SCAN+rVV10": 3.05, "PBEsol": 2.92, "RPBE": 2.61}, {"member": "β-W", "note": "W has 2 kinds of site, and its lowest vacancy found is on the Wyckoff site 6c with or without the guest.", "r²SCAN": 3.17, "r²SCAN+rVV10": 3.29, "PBEsol": 3.3, "RPBE": 2.98}, {"member": "Os", "r²SCAN": 2.45, "r²SCAN+rVV10": 2.57, "PBEsol": 2.66, "RPBE": 2.27}, {"member": "Ir", "r²SCAN": 1.11, "r²SCAN+rVV10": 1.19, "PBEsol": 1.23, "RPBE": 0.93}, {"member": "Pt", "note": "Its own record lists a doubt.", "r²SCAN": 0.21, "r²SCAN+rVV10": 0.24, "PBEsol": 0.25, "RPBE": 0.13}, {"member": "Au", "r²SCAN": 0.17, "r²SCAN+rVV10": 0.18, "PBEsol": 0.13, "RPBE": 0.12}], "agreement": {"margin": 0.03, "all methods": {"on_each_member's_sign": {"agree": 20, "disagree": 0, "too_close_to_tell": 2}, "on_each_pair's_order": {"agree": 212, "disagree": 9, "too_close_to_tell": 10}}, "PBEsol against r²SCAN": {"on_each_member's_sign": {"agree": 20, "disagree": 0, "too_close_to_tell": 2}, "on_each_pair's_order": {"agree": 215, "disagree": 5, "too_close_to_tell": 11}, "mean_difference": 0.152, "mean_absolute_difference_as_percent_of_the_mean_size": 12.5, "mean_absolute_difference_in_changes_between_members_as_percent_of_their_mean_size": 18.2}, "RPBE against r²SCAN": {"on_each_member's_sign": {"agree": 20, "disagree": 0, "too_close_to_tell": 2}, "on_each_pair's_order": {"agree": 218, "disagree": 2, "too_close_to_tell": 11}, "mean_difference": -0.208, "mean_absolute_difference_as_percent_of_the_mean_size": 15.3, "mean_absolute_difference_in_changes_between_members_as_percent_of_their_mean_size": 16.1}, "r²SCAN+rVV10 against r²SCAN": {"on_each_member's_sign": {"agree": 16, "disagree": 0, "too_close_to_tell": 2}, "on_each_pair's_order": {"agree": 145, "disagree": 1, "too_close_to_tell": 7}, "mean_difference": 0.103, "mean_absolute_difference_as_percent_of_the_mean_size": 7.9, "mean_absolute_difference_in_changes_between_members_as_percent_of_their_mean_size": 6.4}}}]}